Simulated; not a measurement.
{"material": "Pm-3m Ca₃PN(100) on Fm-3m RbCl(100)", "family": "junctions of semiconductors and insulators", "design": {"substrate": "RbCl", "film": "Ca3PN", "fit": 1}, "method": "One abrupt interface between two stoichiometric slabs in vacuum, at 0 K, with the film strained to the substrate. Indices are on the axes of each space group's standard setting. Each crystal was relaxed beforehand in r²SCAN+rVV10 in VASP. The learned potential PET-MAD ranked its faces and endings, and with D3 chose the arrangement, and but for magnetic metals and some other magnets set the film's thinning and inner displacements and each slab's far face, which DFT holds as they are. r²SCAN+rVV10 in our DFT code (PAW, 480 eV, dipole correction) relaxed up to 6 Å on each side of the interface, and the same atoms of each slab alone, for up to three pairs of endings. The values are those of the pair with the highest work of separation less the cost of its two cuts, which is the potential's less what the bare slabs gain in DFT. Band edges are those of the unstrained bulk crystals in HSE06, plus any spin–orbit shift from r²SCAN in VASP, lined up by the atoms' potentials in each slab's middle, and followed to the interface along any field there.", "check_against_measurements": {"summary": "The valence offsets were compared with published measurements on 103 pairs, whatever face was measured, and the conduction offsets on 40, many of them derived from measured gaps. They were 0.91 and 0.93 eV off (root mean square). Half of the valence offsets were within 0.38 eV, but 19 missed by over 1 eV, and the worst by 3.9 eV. Sorted afterwards, those with a face that is said to be made neutral by a partly filled plane, or with a warning of a field, did no better than predicting no change, and those with a gap of over 6 eV were about 1.2 eV off. The work and the dipole are unchecked. About a fifth of the library was added after this comparison: most of its magnets, ordered alloys and semimetals, every crystal of over 24 atoms, and those with Pr, Nd or a noble gas.", "properties": {"valence offset": {"bar": "missed, with a mean error in a change of 0.92 eV, against a bar of 0.35 and 1.76 for predicting no change", "least_change_taken_as_resolved": "0.95 eV"}, "conduction offset": {"bar": "missed, with a mean error in a change of 0.70 eV, against a bar of 0.35 and 1.42 for predicting no change", "least_change_taken_as_resolved": "0.95 eV"}}}, "known_limit": "Our DFT code often warns that a k-mesh, which is shifted off Γ, lacks the crystal's symmetry. For 107 bulk crystals with that warning, the HSE06 gaps were within 0.1 eV of VASP's. Its effect on the slabs is untested.", "warnings": ["Nothing tests how far the two crystals would react in time, or whether this interface could be grown. Other faces, endings or oxygen contents can give very different values."], "caution": "Some of these results are doubtful; see the notes after them.", "substrate": {"formula": "RbCl", "space_group": "Fm-3m", "lattice_lengths_A": [6.553, 6.553, 6.553], "face": "(100)", "cells_in_the_ending": 1, "outer_planes_before_relaxing": "RbCl, RbCl at 3.3 Å", "on_the_relaxed_bare_face": "each element's outermost atom lies at a depth of 0.0 Å for Cl and 0.0 Å for Rb", "hse06_gap_eV": 6.29, "r2scan_rvv10_gap_without_spin_orbit_coupling_eV": 5.52, "spin_orbit_coupling_included": true, "bare_ionisation_energy_eV": 6.95, "bare_electron_affinity_eV": 0.66}, "film": {"formula": "Ca3PN", "space_group": "Pm-3m", "lattice_lengths_A": [4.697, 4.697, 4.697], "face": "(100)", "cells_in_the_ending": 2, "outer_planes_before_relaxing": "Ca₂N, Ca₂P₂ at 2.3 Å", "on_the_relaxed_bare_face": "each element's outermost atom lies at a depth of 0.0 Å for Ca, 0.1 Å for N and 2.3 Å for P", "note": "The lattice lengths are the unstrained crystal's, and the bare levels the strained film's.", "hse06_gap_eV": 1.62, "r2scan_rvv10_gap_without_spin_orbit_coupling_eV": 1.11, "spin_orbit_coupling_included": false, "bare_ionisation_energy_eV": 2.7, "bare_electron_affinity_eV": 1.08}, "fit": "2 cells of Ca₃PN(100) on 2 of RbCl(100), with [001] along [011], in 42.9 Å² and 74 atoms; the film is strained by −1.4% and −1.4% in the plane and +0.6% along its normal", "values": {"valence_offset_eV": 5.25, "conduction_offset_eV": 0.57, "work_of_separation_J_per_m2": 0.43, "shortest_distance_across_A": 2.87, "interface_dipole_eV": 0.99, "alignment": "staggered (type II), with the lower conduction edge in RbCl and the higher valence edge in Ca₃PN"}, "standard_errors": {}, "definitions": {"valence_offset_eV": "The film's valence edge less the substrate's.", "conduction_offset_eV": "The film's conduction edge less the substrate's.", "work_of_separation_J_per_m2": "The energy to part the interface into two relaxed slabs, with the film still strained.", "shortest_distance_across_A": "The shortest distance between an atom of the substrate and one of the film.", "interface_dipole_eV": "How far joining raises the film's levels against the substrate's, from where a common vacuum level puts them."}, "search": ["the learned potential PET-MAD, with D3's dispersion, relaxed 32 placings of 2 pairs of endings, and has a work of separation of 0.56 J/m² for this one", "RbCl ends, before relaxing and in one cell of its face, in RbCl, RbCl at 3.3 Å", "Ca₃PN(100) is made neutral by a partly filled outer plane, and ends, before relaxing and in 2 cells of its face, in Ca₂N, Ca₂P₂ at 2.3 Å"], "other_endings": ["in the same DFT with Ca₃PN ending in CaP, Ca₄N₂ at 2.3 Å, which ranks 0.14 J/m² behind: valence offset +5.17 eV, conduction offset +0.50 eV, dipole +1.46 eV and work of separation 0.38 J/m², with a bare ionisation energy of 3.23 eV for Ca₃PN and Ca–Cl nearest across (its joined cell's furthest atom, of Cl, moved 1.36 Å; less sure, for a rearranged joined cell)"], "bonding": "shortest distance across 2.87 Å (N–Rb, the film's atom first); contacts within 1.17 times their covalent radii and 0.7 Å of both atoms' shortest: N–Rb 2.3 per nm² at 2.87 Å, Ca–Cl 2.3 per nm² at 2.94 Å", "structure": {"cell_A": [[4.634, 0.0, 0.0], [0.0, 9.268, 0.0], [0.0, 0.0, 56.0]], "symbols": "Rb Cl Rb Cl Rb Cl Rb Cl Rb Cl Rb Cl Rb Cl Rb Cl Rb Cl Rb Cl Rb Cl Rb Cl Ca Ca N Ca P Ca P Ca Ca N Ca Ca N Ca P Ca P Ca Ca N Ca Ca N Ca P Ca P Ca Ca N Ca Ca N Ca P Ca P Ca Ca N Ca Ca N Ca P Ca P Ca Ca N", "substrate_atoms": 24, "positions_from_the_learned_potential_A": [[2.31, 2.32, 6.69], [4.63, 0.0, 6.69], [0.01, 0.01, 9.95], [2.32, 2.32, 9.94], [2.32, 2.32, 13.23], [0.0, 0.0, 13.23], [0.0, 0.0, 16.51], [2.32, 2.32, 16.51], [2.32, 2.31, 19.71], [0.0, 0.01, 19.79], [4.62, 9.21, 22.99], [2.35, 2.34, 24.03], [2.31, 6.95, 6.69], [4.63, 4.64, 6.69], [0.01, 4.64, 9.95], [2.32, 6.96, 9.94], [2.32, 6.95, 13.23], [0.0, 4.63, 13.23], [0.0, 4.63, 16.51], [2.32, 6.95, 16.51], [2.32, 6.93, 19.73], [4.63, 4.59, 19.99], [0.0, 4.7, 23.22], [2.3, 6.93, 23.12], [4.57, 6.21, 48.89], [2.26, 3.46, 49.31], [4.58, 4.1, 49.22], [4.58, 3.66, 46.98], [2.26, 6.68, 47.01], [4.58, 9.19, 46.99], [2.26, 1.88, 46.69], [4.58, 6.53, 44.89], [2.26, 4.28, 44.67], [4.58, 4.22, 44.65], [4.58, 1.91, 44.41], [2.26, 8.82, 44.68], [4.58, 8.87, 44.71], [4.58, 4.23, 42.31], [2.26, 6.54, 42.31], [4.58, 8.86, 42.31], [2.26, 1.91, 42.31], [4.58, 6.54, 39.95], [2.26, 4.23, 39.95], [4.58, 4.23, 39.95], [4.58, 1.91, 39.95], [2.26, 8.86, 39.95], [4.58, 8.86, 39.95], [4.58, 4.23, 37.59], [2.26, 6.54, 37.59], [4.58, 8.86, 37.59], [2.26, 1.91, 37.59], [4.58, 6.54, 35.22], [2.26, 4.23, 35.22], [4.58, 4.23, 35.22], [4.58, 1.91, 35.22], [2.26, 8.86, 35.22], [4.58, 8.86, 35.22], [4.58, 4.23, 32.86], [2.26, 6.54, 32.86], [4.58, 8.86, 32.86], [2.26, 1.91, 32.86], [4.58, 6.55, 30.74], [2.27, 4.17, 30.49], [4.58, 4.24, 30.48], [4.58, 1.89, 30.27], [2.26, 8.93, 30.46], [4.58, 8.85, 30.52], [4.59, 4.54, 28.19], [2.27, 6.51, 28.48], [4.59, 8.33, 28.15], [2.25, 2.01, 28.22], [4.54, 1.59, 26.19], [2.27, 8.01, 25.82], [4.58, 8.73, 25.89]], "relaxed_positions_A": [[2.31, 2.32, 6.69], [4.63, 0.0, 6.69], [0.01, 0.01, 9.95], [2.32, 2.32, 9.94], [2.32, 2.32, 13.23], [0.0, 0.0, 13.23], [0.0, 0.0, 16.51], [2.32, 2.32, 16.51], [2.32, 2.32, 19.91], [0.0, 0.0, 19.72], [4.64, 9.24, 22.98], [2.36, 2.36, 23.57], [2.31, 6.95, 6.69], [4.63, 4.64, 6.69], [0.01, 4.64, 9.95], [2.32, 6.96, 9.94], [2.32, 6.95, 13.23], [0.0, 4.63, 13.23], [0.0, 4.63, 16.51], [2.32, 6.95, 16.51], [2.32, 6.93, 19.8], [4.64, 4.61, 19.93], [0.01, 4.75, 23.37], [2.32, 6.95, 23.06], [4.57, 6.18, 48.85], [2.26, 3.44, 49.27], [4.57, 4.08, 49.18], [4.58, 3.63, 46.94], [2.25, 6.66, 46.97], [4.58, 9.17, 46.95], [2.26, 1.85, 46.65], [4.58, 6.51, 44.85], [2.26, 4.25, 44.63], [4.58, 4.2, 44.61], [4.58, 1.88, 44.37], [2.26, 8.8, 44.64], [4.58, 8.85, 44.67], [4.58, 4.2, 42.27], [2.26, 6.52, 42.27], [4.58, 8.84, 42.27], [2.26, 1.89, 42.27], [4.58, 6.52, 39.91], [2.26, 4.2, 39.91], [4.58, 4.2, 39.91], [4.58, 1.89, 39.91], [2.26, 8.84, 39.91], [4.58, 8.84, 39.91], [4.58, 4.2, 37.55], [2.26, 6.52, 37.55], [4.58, 8.84, 37.55], [2.26, 1.89, 37.55], [4.58, 6.52, 35.18], [2.26, 4.2, 35.18], [4.58, 4.2, 35.18], [4.58, 1.89, 35.18], [2.26, 8.84, 35.18], [4.58, 8.84, 35.18], [4.58, 4.2, 32.82], [2.26, 6.52, 32.82], [4.58, 8.84, 32.82], [2.26, 1.89, 32.82], [4.58, 6.52, 30.7], [2.26, 4.16, 30.47], [4.58, 4.22, 30.42], [4.58, 1.87, 30.25], [2.26, 8.89, 30.44], [4.58, 8.82, 30.45], [4.58, 4.52, 28.17], [2.27, 6.48, 28.39], [4.59, 8.31, 28.11], [2.24, 2.01, 28.13], [4.54, 1.61, 26.22], [2.27, 8.04, 25.8], [4.58, 8.77, 25.81]], "largest_force_eV_per_A": 0.033}, "notes_on_the_results": {"warnings": ["Ca₃PN's bare levels, and so the dipole, are those of its partly filled plane, and may be far from a real surface's. So may the line-up, where the crystals hardly bond."]}, "run_times": ["structure search with the learned potential PET-MAD and D3 (74 atoms): 146 s on 16 vCPUs (AMD EPYC).", "r²SCAN+rVV10 potentials and edges of a bulk crystal in our DFT code, 2 runs (2 to 5 atoms): 4 s each on 16 vCPUs (AMD EPYC).", "HSE06 band edges of a bulk crystal in our DFT code, 2 runs (2 to 5 atoms): 5 to 7 s each on 16 vCPUs (AMD EPYC).", "r²SCAN+rVV10 relaxation of a slab in our DFT code, 5 runs (24 to 74 atoms): 30 to 227 s each on 16 vCPUs (Intel Xeon).", "r²SCAN+rVV10 single point of a slab in our DFT code, 5 runs (24 to 74 atoms): 18 to 163 s each on 16 vCPUs (Intel Xeon)."]}